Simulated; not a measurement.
{"formula": "Y2MgPtO6", "space_group": "P2_1/c", "property": "orbital make-up of the electronic states", "method": {"name": "r²SCAN, with Löwdin's projections of the states", "program": "our DFT code", "known_error": "In our tests on 61 crystals, our DFT code and VASP agreed within 0.05 eV on a centre and 1 point on a share nine times in ten, but another choice of orbitals often changes a share by 10 to 60% of itself, and typically moves a centre by 0.1 eV, or by 0.3 for an early metal's d and 0.7 for a metal's p."}, "notes": ["Our DFT code projects the states on free atoms' orbitals, made orthogonal by Löwdin's method, and our own script averages over energy, so counts and shares are approximate.", "A shell's centre is the mean energy of the middle 80% of its filled states, over all its element's atoms, and its marks are the means around their 10% and 90% points. Its count includes its share of the bonds, so a formally empty shell has one too.", "What a shell has below the lowest energy that is counted, as in the 2s bands of N, O and F, is left out, so its count can be short.", "Energies are from the valence-band top, and states are counted down to −12 eV. A shell may have gaps between its marks, so its centre is a mean and needn't be a level. Weight in a distant band can pull a mark far out, and the centre too.", "The shares of the highest filled and the lowest empty state are means over any states that are degenerate with them. Those within 0.3 eV can differ, since a flatter band nearby can outweigh that state.", "The rest of the states lies in shells that aren't named, such as most elements' outer s, or in no orbital, as between the atoms. Most metals' empty p shells aren't projected on, so their neighbours' counts and shares take in part of that weight.", "The d shell of Y is wide enough to take in part of the neighbours' states, so its weight in the filled states can be too high.", "These states are calculated without spin–orbit coupling, which would split Pt 5d.", "The remaining notes are on the crystal's structure and ground state.", "In our tests on compounds of Rh, Ir, Pd, Pt or Au with oxygen or a halogen, the gap in r²SCAN was typically 30 to 50% narrower than HSE06's, which may itself be too wide."], "values": {"filled_shells": {"Y 4d": {"electrons_per_atom": 1.2, "centre_eV": -3.62, "lower_mark_eV": -5.9, "upper_mark_eV": -1.4}, "Pt 5d": {"electrons_per_atom": 7.6, "centre_eV": -3.79, "lower_mark_eV": -6.1, "upper_mark_eV": -0.4}, "O 2p": {"electrons_per_atom": 5.0, "centre_eV": -3.12, "lower_mark_eV": -5.8, "upper_mark_eV": -1.1}}, "shares_within_0.3_eV_of_the_valence_band_top_percent": {"O 2p": 58, "Pt 5d": 38, "Y 4d": 2, "the rest": 2}, "shares_within_0.3_eV_of_the_conduction_band_bottom_percent": {"Pt 5d": 46, "O 2p": 37, "Y 4d": 7, "the rest": 11}, "shares_of_the_highest_filled_state_percent": {"O 2p": 60, "Pt 5d": 36, "Y 4d": 2, "the rest": 1}, "shares_of_the_lowest_empty_state_percent": {"Pt 5d": 46, "O 2p": 33, "Y 4d": 8, "the rest": 13}}, "structure": {"cell": {"a": 5.308, "b": 5.665, "c": 9.271, "beta": 124.46}, "sites": [["Y", "4e", 0.271, 0.0727, 0.7496], ["Mg", "2a", 0, 0, 0], ["Pt", "2d", 0.5, 0, 0.5], ["O", "4e", 0.1326, 0.0463, 0.2525], ["O", "4e", 0.2491, 0.6936, 0.0591], ["O", "4e", 0.3749, 0.1969, 0.06]], "relaxed_in": "r²SCAN", "starting_structure": "a guess, made by putting other elements into another crystal's structure, and relaxing or resizing it with learned potentials"}, "ground_state": {"method": "r²SCAN", "program": "our DFT code", "energy_above_hull_meV_per_atom": 20, "magnetic_order": "none"}, "run_times": {"this_property": ["Our DFT code, r²SCAN single point with density of states (20 atoms, 100 k-points, 880-point k-mesh for the density of states): 43 s on 16 vCPUs (AMD EPYC)."]}}